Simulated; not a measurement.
{"series": "Diffusion of Cr in place of Ni, with one Ni vacancy, along grain boundaries of NiSi (MnP type)", "what_changes": "the boundary", "about": "These values are gathered from the members' own records, and the series may have further members that aren't given here. A pair of members is compared in the methods that have both. The methods disagree on it if two put it in opposite orders, each by more than any stated margin, and it's otherwise too close to tell if one is within that margin. Signs are counted likewise. A percentage is null where the mean size is within the margin. Agreement between methods doesn't show that they're right.", "quantities": [{"quantity": "migration barrier in the easiest direction, in eV", "methods_and_checks": ["r²SCAN forms and saddles in the DFT code, from a learned potential's search, with the other methods as single points on those structures, scaled to their own lattices. They're at 0 K, with one defect in a small periodic cell. Each migration barrier counts from the lowest state in its own cell, so a boundary that binds the mover can have a higher one than the crystal and still carry more. A migration barrier leaves out the cost of forming the defect. Antisites weren't sought beside a guest, while one of the host's own defects stands for any small group that was found with that atom less or more. Too few measurements could be compared to pass or fail our migration barriers in conducting compounds. The mean error of r²SCAN was 1.56 eV for 3 loosely measured activation energies of guests in films of TiN (205% of their size, with all of ours too high). Such measurements disagree widely, and a film may have open gaps between its grains."], "members": [{"member": "(101) twin boundary", "r²SCAN": 1.75, "RPBE": 1.25}, {"member": "(110) twin boundary", "r²SCAN": 2.32, "PBEsol": 2.11, "RPBE": 1.94}], "agreement": {"margin": 0.05, "RPBE against r²SCAN": {"on_each_member's_sign": {"agree": 2, "disagree": 0}, "on_each_pair's_order": {"agree": 1, "disagree": 0}, "mean_difference": -0.44, "mean_absolute_difference_as_percent_of_the_mean_size": 21.6, "mean_absolute_difference_in_changes_between_members_as_percent_of_their_mean_size": 21.1}}}, {"quantity": "segregation energy of the lowest state, in eV (negative where it's bound)", "methods_and_checks": ["r²SCAN forms and saddles in the DFT code, from a learned potential's search, with the other methods as single points on those structures, scaled to their own lattices. They're at 0 K, with one defect in a small periodic cell. Each migration barrier counts from the lowest state in its own cell, so a boundary that binds the mover can have a higher one than the crystal and still carry more. A migration barrier leaves out the cost of forming the defect. Antisites weren't sought beside a guest, while one of the host's own defects stands for any small group that was found with that atom less or more. Too few measurements could be compared to pass or fail our migration barriers in conducting compounds. The mean error of r²SCAN was 1.56 eV for 3 loosely measured activation energies of guests in films of TiN (205% of their size, with all of ours too high). Such measurements disagree widely, and a film may have open gaps between its grains. "], "members": [{"member": "(101) twin boundary", "r²SCAN": -0.98, "RPBE": -0.4}, {"member": "(110) twin boundary", "r²SCAN": -0.86, "PBEsol": -0.72, "RPBE": -0.72}], "agreement": {"margin": 0.05, "RPBE against r²SCAN": {"on_each_member's_sign": {"agree": 2, "disagree": 0}, "on_each_pair's_order": {"agree": 0, "disagree": 1}, "mean_difference": 0.36, "mean_absolute_difference_as_percent_of_the_mean_size": 39.1, "mean_absolute_difference_in_changes_between_members_as_percent_of_their_mean_size": 366.7}}}, {"quantity": "migration barrier in the easiest direction less the perfect crystal's, in eV", "methods_and_checks": ["r²SCAN forms and saddles in the DFT code, from a learned potential's search, with the other methods as single points on those structures, scaled to their own lattices. They're at 0 K, with one defect in a small periodic cell. Each migration barrier counts from the lowest state in its own cell, so a boundary that binds the mover can have a higher one than the crystal and still carry more. A migration barrier leaves out the cost of forming the defect. Antisites weren't sought beside a guest, while one of the host's own defects stands for any small group that was found with that atom less or more. Too few measurements could be compared to pass or fail our migration barriers in conducting compounds. The mean error of r²SCAN was 1.56 eV for 3 loosely measured activation energies of guests in films of TiN (205% of their size, with all of ours too high). Such measurements disagree widely, and a film may have open gaps between its grains."], "members": [{"member": "(101) twin boundary", "r²SCAN": -0.63, "RPBE": -0.87}, {"member": "(110) twin boundary", "r²SCAN": -0.06, "PBEsol": -0.24, "RPBE": -0.17}], "agreement": {"margin": 0.05, "RPBE against r²SCAN": {"on_each_member's_sign": {"agree": 2, "disagree": 0}, "on_each_pair's_order": {"agree": 1, "disagree": 0}, "mean_difference": -0.175, "mean_absolute_difference_as_percent_of_the_mean_size": 50.7, "mean_absolute_difference_in_changes_between_members_as_percent_of_their_mean_size": 22.8}}}, {"quantity": "activation energy of that mover's dilute flux in the easiest direction less the perfect crystal's, in eV (with the segregation energy counted)", "methods_and_checks": ["r²SCAN forms and saddles in the DFT code, from a learned potential's search, with the other methods as single points on those structures, scaled to their own lattices. They're at 0 K, with one defect in a small periodic cell. Each migration barrier counts from the lowest state in its own cell, so a boundary that binds the mover can have a higher one than the crystal and still carry more. A migration barrier leaves out the cost of forming the defect. Antisites weren't sought beside a guest, while one of the host's own defects stands for any small group that was found with that atom less or more. Too few measurements could be compared to pass or fail our migration barriers in conducting compounds. The mean error of r²SCAN was 1.56 eV for 3 loosely measured activation energies of guests in films of TiN (205% of their size, with all of ours too high). Such measurements disagree widely, and a film may have open gaps between its grains. "], "members": [{"member": "(101) twin boundary", "r²SCAN": -1.6, "RPBE": -1.27}, {"member": "(110) twin boundary", "r²SCAN": -0.91, "PBEsol": -0.96, "RPBE": -0.89}], "agreement": {"margin": 0.05, "RPBE against r²SCAN": {"on_each_member's_sign": {"agree": 2, "disagree": 0}, "on_each_pair's_order": {"agree": 1, "disagree": 0}, "mean_difference": 0.175, "mean_absolute_difference_as_percent_of_the_mean_size": 13.9, "mean_absolute_difference_in_changes_between_members_as_percent_of_their_mean_size": 44.9}}}]}